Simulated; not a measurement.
{"formula": "ZrIr4Sn6", "space_group": "I-42m", "property": "orbital make-up of the electronic states", "method": {"name": "r²SCAN, with Löwdin's projections of the states", "program": "our DFT code", "known_error": "In our tests on 61 crystals, our DFT code and VASP agreed within 0.05 eV on a centre and 1 point on a share nine times in ten, but another choice of orbitals often changes a share by 10 to 60% of itself, and typically moves a centre by 0.1 eV, or by 0.3 for an early metal's d and 0.7 for a metal's p."}, "notes": ["Our DFT code projects the states on free atoms' orbitals, made orthogonal by Löwdin's method, and our own script averages over energy, so counts and shares are approximate.", "A shell's centre is the mean energy of the middle 80% of its filled states, over all its element's atoms, and its marks are the means around their 10% and 90% points. Its count includes its share of the bonds, so a formally empty shell has one too.", "Energies are from the Fermi level, and states are counted down to −12 eV, or −17 for Zr 4d, Sn 5s and Sn 5p. A shell may have gaps between its marks, so its centre is a mean and needn't be a level. Weight in a distant band can pull a mark far out, and the centre too.", "Densities of states are of both spins, and are converged to about 5%, except beside narrow peaks and in dips. Those at the Fermi level are averaged over about 0.1 eV, so beside a steep edge they take in its tail.", "The rest of the states lies in shells that aren't named, such as most elements' outer s, or in no orbital, as between the atoms. Most metals' empty p shells aren't projected on, so their neighbours' counts and shares take in part of that weight.", "These states are calculated without spin–orbit coupling, which would split Ir 5d and Sn 5p."], "values": {"filled_shells": {"Zr 4d": {"electrons_per_atom": 2.8, "centre_eV": -2.61, "lower_mark_eV": -6.2, "upper_mark_eV": -0.3}, "Ir 5d": {"electrons_per_atom": 8.2, "centre_eV": -3.44, "lower_mark_eV": -5.8, "upper_mark_eV": -1.8}, "Sn 5s": {"electrons_per_atom": 1.4, "centre_eV": -8.37, "lower_mark_eV": -10.7, "upper_mark_eV": -3.9}, "Sn 5p": {"electrons_per_atom": 2.6, "centre_eV": -4.1, "lower_mark_eV": -8.0, "upper_mark_eV": -1.3}}, "states_at_the_fermi_level_per_eV_per_atom": 0.35, "mean_states_per_eV_per_atom_in_ranges_from_the_fermi_level": {"−1.5 to 0 eV": 0.3, "−0.3 to 0 eV": 0.34, "0 to 0.3 eV": 0.42, "0 to 1.5 eV": 0.7}, "shares_at_the_fermi_level_percent": {"Sn 5p": 33, "Ir 5d": 30, "Zr 4d": 24, "Sn 5s": 6, "the rest": 7}, "states_at_the_fermi_level_per_eV_per_atom_of_its_element": {"Zr 4d": 0.91, "Ir 5d": 0.29, "Sn 5s": 0.036, "Sn 5p": 0.21}}, "structure": {"cell": {"a": 6.936, "c": 9.648}, "sites": [["Zr", "2a", 0, 0, 0], ["Ir", "8i", 0.1945, 0.1945, 0.4282], ["Sn", "4c", 0, 0.5, 0], ["Sn", "8i", 0.1523, 0.1523, 0.7098]], "relaxed_in": "r²SCAN", "starting_structure": "a guess, made by putting other elements into a known structure and scaling its cell"}, "ground_state": {"method": "r²SCAN", "program": "our DFT code", "energy_above_hull_meV_per_atom": 147, "magnetic_order": "none"}, "notes_on_the_results": {"notes": ["Within 1.5 eV of the Fermi level the density of states, per eV and atom and averaged over about 0.1 eV, is highest (1.16) at +1.15 eV. Within 1.5 eV of the Fermi level it is lowest (0.14) at −1.15 eV."]}, "run_times": {"this_property": ["Our DFT code, r²SCAN single point with density of states (11 atoms, 7×7×7 k-mesh, 14×14×14 k-mesh for the density of states): 42 s on 16 vCPUs (AMD EPYC)."]}}